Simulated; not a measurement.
{"material": "amorphous Si₄₈Y₃₆Ta₁₆ oxide", "family": "silicate, aluminate and oxynitride glasses", "design": {"Al": 0, "Mg": 0, "Sr": 0, "La": 0, "Y": 36, "Sc": 0, "Ta": 16, "Ti": 0, "nitrogen": 0}, "nominal_atomic_percent": {"Si": 16.55, "Y": 12.41, "Ta": 5.52, "O": 65.52}, "method": "One small cell of this glass, which a learned potential quenched from the melt. r²SCAN in the DFT code relaxed the atoms without spin, in a cell whose volume the potential had set, and HSE06 was run on the result. A gap lies between a cell's highest filled and lowest empty levels at Γ, so tail and defect states count. The formation energy is from the elements' crystals and O₂ and N₂ molecules, with no correction. The quench is many orders of magnitude faster than any real melt's, and the glass has no hydrogen or pores, so a deposited film may be denser or lighter. This composition may crystallise or unmix when it is really melted.", "check_against_measurements": "None of these values has been checked against measurements.", "atoms_in_the_cell": {"O": 51, "Si": 13, "Ta": 4, "Y": 10}, "shows_crystalline_order": false, "formation_energy_ev_per_atom": -3.253, "r2scan_gap_ev": 4.579, "hse06_gap_ev": 5.773, "relaxation": {"converged": true, "steps": 8, "energy_change_ev": -0.148, "largest_force_left_ev_per_angstrom": 0.024}, "structure_from_the_learned_potential": {"cubic_cell_side_angstrom": 10.307, "positions_angstrom": {"O": [[5.849, 9.325, 8.157], [7.126, 8.459, 1.488], [2.65, 0.794, 9.701], [4.742, 1.545, 7.679], [6.948, 5.424, 2.136], [3.771, 9.064, 5.566], [10.3, 2.166, 7.083], [7.77, 1.724, 6.194], [9.882, 8.668, 3.466], [1.844, 7.216, 3.708], [7.361, 9.24, 4.097], [1.944, 3.995, 2.621], [1.465, 8.747, 6.486], [4.771, 5.103, 4.221], [0.539, 5.765, 6.02], [3.195, 1.863, 2.043], [5.367, 0.426, 0.014], [1.611, 2.918, 5.173], [5.314, 6.603, 6.525], [8.939, 9.215, 5.971], [5.251, 9.988, 2.732], [5.569, 3.843, 6.424], [9.43, 2.5, 9.668], [2.297, 0.893, 6.707], [8.497, 5.555, 10.074], [9.583, 2.903, 2.003], [7.86, 6.593, 5.388], [7.966, 0.964, 0.938], [6.866, 2.097, 3.623], [8.817, 3.594, 4.738], [0.701, 9.264, 9.697], [0.474, 0.924, 1.096], [2.297, 9.259, 1.338], [6.939, 2.769, 8.484], [5.471, 7.562, 3.425], [3.353, 8.647, 8.823], [4.606, 3.946, 1.756], [8.618, 0.175, 8.454], [9.233, 0.904, 4.157], [2.494, 3.78, 0.096], [0.303, 6.884, 1.526], [3.266, 5.26, 6.188], [1.947, 10.306, 4.205], [9.905, 5.893, 3.678], [8.742, 5.031, 7.516], [8.11, 7.595, 8.294], [3.838, 6.705, 1.515], [2.802, 5.856, 8.841], [0.177, 6.787, 8.743], [4.581, 3.891, 8.834], [2.195, 3.352, 7.817]], "Si": [[6.38, 8.811, 2.846], [2.358, 9.885, 5.723], [8.956, 6.187, 8.704], [2.991, 4.25, 8.918], [5.474, 2.992, 7.825], [3.054, 3.419, 1.574], [4.859, 5.192, 5.86], [1.574, 10.273, 0.285], [9.346, 1.797, 0.829], [1.566, 2.369, 6.707], [8.084, 2.113, 4.644], [8.941, 9.585, 4.42], [0.331, 7.267, 3.1]], "Ta": [[4.292, 0.051, 8.839], [5.186, 5.769, 2.464], [9.109, 5.299, 5.623], [8.617, 1.957, 7.964]], "Y": [[3.392, 8.759, 3.15], [1.909, 7.3, 0.021], [1.932, 5.07, 4.52], [1.127, 1.837, 3.221], [9.037, 5.048, 1.694], [5.636, 1.678, 1.931], [3.148, 7.306, 7.095], [10.057, 8.785, 7.821], [6.813, 8.231, 6.427], [7.243, 9.511, 9.942]]}}, "structure_relaxed_by_dft": {"cubic_cell_side_angstrom": 10.307, "positions_angstrom": {"O": [[5.806, 9.299, 8.135], [7.137, 8.423, 1.489], [2.661, 0.777, 9.707], [4.754, 1.563, 7.7], [6.876, 5.481, 2.033], [3.789, 9.04, 5.578], [0.028, 2.021, 7.122], [7.79, 1.751, 6.181], [9.902, 8.667, 3.489], [1.851, 7.205, 3.711], [7.358, 9.234, 4.08], [1.942, 3.93, 2.639], [1.469, 8.758, 6.466], [4.67, 5.128, 4.232], [0.566, 5.802, 5.987], [3.208, 1.814, 2.048], [5.34, 0.36, 0.004], [1.591, 2.897, 5.213], [5.29, 6.622, 6.493], [8.917, 9.238, 5.969], [5.274, 9.964, 2.709], [5.588, 3.865, 6.42], [9.417, 2.491, 9.664], [2.365, 0.877, 6.724], [8.621, 5.577, 10.036], [9.519, 2.942, 1.987], [7.884, 6.593, 5.382], [7.928, 0.976, 0.934], [6.88, 2.14, 3.617], [8.882, 3.572, 4.733], [0.68, 9.308, 9.72], [0.458, 0.962, 1.12], [2.284, 9.286, 1.358], [6.943, 2.794, 8.478], [5.468, 7.545, 3.419], [3.321, 8.642, 8.823], [4.593, 3.932, 1.778], [8.538, 0.196, 8.458], [9.228, 0.898, 4.134], [2.506, 3.724, 0.12], [0.311, 6.907, 1.523], [3.262, 5.223, 6.251], [1.991, 0.015, 4.221], [9.865, 5.91, 3.658], [8.793, 5.09, 7.48], [8.129, 7.624, 8.284], [3.809, 6.709, 1.526], [2.763, 5.823, 8.888], [0.224, 6.879, 8.671], [4.574, 3.912, 8.829], [2.183, 3.317, 7.852]], "Si": [[6.389, 8.777, 2.837], [2.396, 9.875, 5.731], [9.021, 6.234, 8.664], [2.978, 4.225, 8.947], [5.48, 3.013, 7.827], [3.055, 3.365, 1.595], [4.836, 5.197, 5.877], [1.564, 0.002, 0.311], [9.314, 1.822, 0.833], [1.578, 2.326, 6.74], [8.101, 2.12, 4.635], [8.932, 9.577, 4.414], [0.34, 7.26, 3.103]], "Ta": [[4.281, 0.046, 8.816], [5.139, 5.757, 2.46], [9.141, 5.301, 5.595], [8.614, 1.959, 7.972]], "Y": [[3.401, 8.766, 3.152], [1.904, 7.342, 0.021], [1.981, 5.047, 4.531], [1.116, 1.832, 3.249], [9.002, 5.097, 1.692], [5.688, 1.643, 1.925], [3.094, 7.281, 7.127], [10.079, 8.884, 7.806], [6.822, 8.214, 6.425], [7.21, 9.439, 9.919]]}}, "run_times": ["a learned potential's quench at 7 K/ps in LAMMPS, 4 melts to a run, 4 runs (400 to 403 atoms): 3,582 to 3,655 s each on 4 vCPUs (AMD EPYC).", "a learned potential's quench of 6 small cells in LAMMPS (78 atoms): 166 s on 4 vCPUs (Intel Xeon).", "r²SCAN relaxation, 6 runs (78 to 79 atoms): 29 to 130 s each on 16 vCPUs (AMD EPYC, Intel Xeon).", "r²SCAN single point, 6 runs (78 to 79 atoms): 6 to 14 s each on 16 vCPUs (AMD EPYC, Intel Xeon).", "HSE06 single point, 6 runs (78 to 79 atoms): 14 to 31 s each on 16 vCPUs (AMD EPYC)."]}